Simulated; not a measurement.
{"series": "Diffusion of H along grain boundaries of Al (fcc)", "what_changes": "the boundary", "about": "These values are gathered from the members' own records, and the series may have further members that aren't given here. A pair of members is compared in the methods that have both. The methods disagree on it if two put it in opposite orders, each by more than any stated margin, and it's otherwise too close to tell if one is within that margin. Signs are counted likewise. A percentage is null where the mean size is within the margin. Agreement between methods doesn't show that they're right.", "quantities": [{"quantity": "activation energy in the easiest direction, in eV", "methods_and_checks": ["r²SCAN forms and saddles in the DFT code, from a learned potential's search, with the other methods as single points on those structures, scaled to their own lattices. They're at 0 K, with one defect in a small periodic cell. Each activation energy counts from the lowest state in its own cell, so a boundary that binds the mover can have a higher one than the crystal and still carry more. H, B, C, N and O were made to travel only as interstitials. This sort missed its lab check, of activation energies in metals. Differences between guests in one metal were off by 0.41 eV, or 148% of their measured size. Differences between metals' self-diffusion were off by 0.50 eV, or 54% of their measured size. Most guests' measurements are of the triple product, which includes segregation, and were compared with the route's top over the guest in the perfect crystal. The median of three of our higher-energy boundaries stood for a polycrystal. Each was taken in its easiest direction, though a real polycrystal needs the harder ones too."], "members": [{"member": "Σ3 (111)[1-10] symmetric tilt boundary", "r²SCAN": 0.23, "PBEsol": 0.2, "RPBE": 0.18}, {"member": "Σ11 (113)[1-10] symmetric tilt boundary", "r²SCAN": 0.2, "PBEsol": 0.08, "RPBE": 0.17}, {"member": "Σ5 (001) twist boundary", "r²SCAN": 0.27, "PBEsol": 0.2, "RPBE": 0.21}, {"member": "Σ3 (112)[1-10] symmetric tilt boundary", "r²SCAN": 0.13, "PBEsol": 0.04, "RPBE": 0.09}, {"member": "Σ11 (332)[1-10] symmetric tilt boundary", "r²SCAN": 0.17, "PBEsol": 0.13, "RPBE": 0.16}, {"member": "Σ9 (221)[1-10] symmetric tilt boundary", "r²SCAN": 0.14, "PBEsol": 0.09, "RPBE": 0.13}, {"member": "Σ19 (331)[1-10] symmetric tilt boundary", "r²SCAN": 0.11, "PBEsol": 0.07, "RPBE": 0.1}, {"member": "Σ5 (310)[001] symmetric tilt boundary", "r²SCAN": 0.28, "PBEsol": 0.17, "RPBE": 0.22}, {"member": "Σ7 (321)[-111] symmetric tilt boundary", "r²SCAN": 0.36, "PBEsol": 0.27, "RPBE": 0.3}, {"member": "Σ5 (210)[001] symmetric tilt boundary", "r²SCAN": 0.26, "PBEsol": 0.26, "RPBE": 0.23}, {"member": "Σ13 (510)[001] symmetric tilt boundary", "r²SCAN": 0.28, "PBEsol": 0.17, "RPBE": 0.21}], "agreement": {"margin": 0.05, "all methods": {"on_each_member's_sign": {"agree": 10, "disagree": 0, "too_close_to_tell": 1}, "on_each_pair's_order": {"agree": 26, "disagree": 0, "too_close_to_tell": 29}}, "PBEsol against r²SCAN": {"on_each_member's_sign": {"agree": 10, "disagree": 0, "too_close_to_tell": 1}, "on_each_pair's_order": {"agree": 32, "disagree": 0, "too_close_to_tell": 23}, "mean_difference": -0.0682, "mean_absolute_difference_as_percent_of_the_mean_size": 30.9, "mean_absolute_difference_in_changes_between_members_as_percent_of_their_mean_size": 50.2}, "RPBE against r²SCAN": {"on_each_member's_sign": {"agree": 11, "disagree": 0}, "on_each_pair's_order": {"agree": 30, "disagree": 0, "too_close_to_tell": 25}, "mean_difference": -0.0391, "mean_absolute_difference_as_percent_of_the_mean_size": 17.7, "mean_absolute_difference_in_changes_between_members_as_percent_of_their_mean_size": 28.9}}}, {"quantity": "segregation energy of the lowest state, in eV (negative where it's bound)", "methods_and_checks": ["r²SCAN forms and saddles in the DFT code, from a learned potential's search, with the other methods as single points on those structures, scaled to their own lattices. They're at 0 K, with one defect in a small periodic cell. Each activation energy counts from the lowest state in its own cell, so a boundary that binds the mover can have a higher one than the crystal and still carry more. H, B, C, N and O were made to travel only as interstitials. This sort missed its lab check, of activation energies in metals. Differences between guests in one metal were off by 0.41 eV, or 148% of their measured size. Differences between metals' self-diffusion were off by 0.50 eV, or 54% of their measured size. Most guests' measurements are of the triple product, which includes segregation, and were compared with the route's top over the guest in the perfect crystal. The median of three of our higher-energy boundaries stood for a polycrystal. Each was taken in its easiest direction, though a real polycrystal needs the harder ones too."], "members": [{"member": "Σ3 (111)[1-10] symmetric tilt boundary", "r²SCAN": -0.03, "PBEsol": -0.05, "RPBE": -0.04}, {"member": "Σ11 (113)[1-10] symmetric tilt boundary", "r²SCAN": -0.25, "PBEsol": -0.15, "RPBE": -0.17}, {"member": "Σ5 (001) twist boundary", "r²SCAN": -0.35, "PBEsol": -0.27, "RPBE": -0.26}, {"member": "Σ3 (112)[1-10] symmetric tilt boundary", "r²SCAN": -0.34, "PBEsol": -0.23, "RPBE": -0.25}, {"member": "Σ11 (332)[1-10] symmetric tilt boundary", "r²SCAN": -0.39, "PBEsol": -0.34, "RPBE": -0.33}, {"member": "Σ9 (221)[1-10] symmetric tilt boundary", "r²SCAN": -0.39, "PBEsol": -0.32, "RPBE": -0.32}, {"member": "Σ19 (331)[1-10] symmetric tilt boundary", "r²SCAN": -0.39, "PBEsol": -0.31, "RPBE": -0.3}, {"member": "Σ5 (310)[001] symmetric tilt boundary", "r²SCAN": -0.36, "PBEsol": -0.26, "RPBE": -0.27}, {"member": "Σ7 (321)[-111] symmetric tilt boundary", "r²SCAN": -0.45, "PBEsol": -0.31, "RPBE": -0.34}, {"member": "Σ5 (210)[001] symmetric tilt boundary", "r²SCAN": -0.35, "PBEsol": -0.3, "RPBE": -0.28}, {"member": "Σ13 (510)[001] symmetric tilt boundary", "r²SCAN": -0.47, "PBEsol": -0.32, "RPBE": -0.34}], "agreement": {"margin": 0.05, "all methods": {"on_each_member's_sign": {"agree": 10, "disagree": 0, "too_close_to_tell": 1}, "on_each_pair's_order": {"agree": 22, "disagree": 0, "too_close_to_tell": 33}}, "PBEsol against r²SCAN": {"on_each_member's_sign": {"agree": 10, "disagree": 0, "too_close_to_tell": 1}, "on_each_pair's_order": {"agree": 22, "disagree": 0, "too_close_to_tell": 33}, "mean_difference": 0.0827, "mean_absolute_difference_as_percent_of_the_mean_size": 25.2, "mean_absolute_difference_in_changes_between_members_as_percent_of_their_mean_size": 45.0}, "RPBE against r²SCAN": {"on_each_member's_sign": {"agree": 10, "disagree": 0, "too_close_to_tell": 1}, "on_each_pair's_order": {"agree": 27, "disagree": 0, "too_close_to_tell": 28}, "mean_difference": 0.0791, "mean_absolute_difference_as_percent_of_the_mean_size": 23.6, "mean_absolute_difference_in_changes_between_members_as_percent_of_their_mean_size": 30.9}}}, {"quantity": "activation energy in the easiest direction less the perfect crystal's, in eV", "methods_and_checks": ["r²SCAN forms and saddles in the DFT code, from a learned potential's search, with the other methods as single points on those structures, scaled to their own lattices. They're at 0 K, with one defect in a small periodic cell. Each activation energy counts from the lowest state in its own cell, so a boundary that binds the mover can have a higher one than the crystal and still carry more. H, B, C, N and O were made to travel only as interstitials. This sort missed its lab check, of activation energies in metals. Differences between guests in one metal were off by 0.41 eV, or 148% of their measured size. Differences between metals' self-diffusion were off by 0.50 eV, or 54% of their measured size. Most guests' measurements are of the triple product, which includes segregation, and were compared with the route's top over the guest in the perfect crystal. The median of three of our higher-energy boundaries stood for a polycrystal. Each was taken in its easiest direction, though a real polycrystal needs the harder ones too."], "members": [{"member": "Σ3 (111)[1-10] symmetric tilt boundary", "r²SCAN": 0.02, "PBEsol": 0.03, "RPBE": 0.01}, {"member": "Σ11 (113)[1-10] symmetric tilt boundary", "r²SCAN": -0.01, "PBEsol": -0.09, "RPBE": -0.01}, {"member": "Σ5 (001) twist boundary", "r²SCAN": 0.06, "PBEsol": 0.02, "RPBE": 0.03}, {"member": "Σ3 (112)[1-10] symmetric tilt boundary", "r²SCAN": -0.09, "PBEsol": -0.13, "RPBE": -0.09}, {"member": "Σ11 (332)[1-10] symmetric tilt boundary", "r²SCAN": -0.04, "PBEsol": -0.04, "RPBE": -0.01}, {"member": "Σ9 (221)[1-10] symmetric tilt boundary", "r²SCAN": -0.07, "PBEsol": -0.08, "RPBE": -0.05}, {"member": "Σ19 (331)[1-10] symmetric tilt boundary", "r²SCAN": -0.1, "PBEsol": -0.1, "RPBE": -0.08}, {"member": "Σ5 (310)[001] symmetric tilt boundary", "r²SCAN": 0.07, "PBEsol": -0.01, "RPBE": 0.04}, {"member": "Σ7 (321)[-111] symmetric tilt boundary", "r²SCAN": 0.14, "PBEsol": 0.1, "RPBE": 0.13}, {"member": "Σ5 (210)[001] symmetric tilt boundary", "r²SCAN": 0.05, "PBEsol": 0.09, "RPBE": 0.05}, {"member": "Σ13 (510)[001] symmetric tilt boundary", "r²SCAN": 0.07, "PBEsol": -0.01, "RPBE": 0.04}], "agreement": {"margin": 0.05, "all methods": {"on_each_member's_sign": {"agree": 3, "disagree": 0, "too_close_to_tell": 8}, "on_each_pair's_order": {"agree": 27, "disagree": 0, "too_close_to_tell": 28}}, "PBEsol against r²SCAN": {"on_each_member's_sign": {"agree": 4, "disagree": 0, "too_close_to_tell": 7}, "on_each_pair's_order": {"agree": 32, "disagree": 0, "too_close_to_tell": 23}, "mean_difference": -0.0291, "mean_absolute_difference_as_percent_of_the_mean_size": 58.3, "mean_absolute_difference_in_changes_between_members_as_percent_of_their_mean_size": 52.0}, "RPBE against r²SCAN": {"on_each_member's_sign": {"agree": 3, "disagree": 0, "too_close_to_tell": 8}, "on_each_pair's_order": {"agree": 30, "disagree": 0, "too_close_to_tell": 25}, "mean_difference": -0.00364, "mean_absolute_difference_as_percent_of_the_mean_size": 25.0, "mean_absolute_difference_in_changes_between_members_as_percent_of_their_mean_size": 27.0}}}, {"quantity": "activation energy of that mover's dilute flux in the easiest direction less the perfect crystal's, in eV (with the segregation energy counted)", "methods_and_checks": ["r²SCAN forms and saddles in the DFT code, from a learned potential's search, with the other methods as single points on those structures, scaled to their own lattices. They're at 0 K, with one defect in a small periodic cell. Each activation energy counts from the lowest state in its own cell, so a boundary that binds the mover can have a higher one than the crystal and still carry more. H, B, C, N and O were made to travel only as interstitials. This sort missed its lab check, of activation energies in metals. Differences between guests in one metal were off by 0.41 eV, or 148% of their measured size. Differences between metals' self-diffusion were off by 0.50 eV, or 54% of their measured size. Most guests' measurements are of the triple product, which includes segregation, and were compared with the route's top over the guest in the perfect crystal. The median of three of our higher-energy boundaries stood for a polycrystal. Each was taken in its easiest direction, though a real polycrystal needs the harder ones too."], "members": [{"member": "Σ3 (111)[1-10] symmetric tilt boundary", "r²SCAN": -0.02, "PBEsol": -0.02, "RPBE": -0.03}, {"member": "Σ11 (113)[1-10] symmetric tilt boundary", "r²SCAN": -0.26, "PBEsol": -0.24, "RPBE": -0.18}, {"member": "Σ5 (001) twist boundary", "r²SCAN": -0.28, "PBEsol": -0.25, "RPBE": -0.22}, {"member": "Σ3 (112)[1-10] symmetric tilt boundary", "r²SCAN": -0.43, "PBEsol": -0.36, "RPBE": -0.34}, {"member": "Σ11 (332)[1-10] symmetric tilt boundary", "r²SCAN": -0.43, "PBEsol": -0.38, "RPBE": -0.34}, {"member": "Σ9 (221)[1-10] symmetric tilt boundary", "r²SCAN": -0.47, "PBEsol": -0.4, "RPBE": -0.37}, {"member": "Σ19 (331)[1-10] symmetric tilt boundary", "r²SCAN": -0.49, "PBEsol": -0.41, "RPBE": -0.38}, {"member": "Σ5 (310)[001] symmetric tilt boundary", "r²SCAN": -0.3, "PBEsol": -0.27, "RPBE": -0.23}, {"member": "Σ7 (321)[-111] symmetric tilt boundary", "r²SCAN": -0.31, "PBEsol": -0.21, "RPBE": -0.21}, {"member": "Σ5 (210)[001] symmetric tilt boundary", "r²SCAN": -0.29, "PBEsol": -0.21, "RPBE": -0.22}, {"member": "Σ13 (510)[001] symmetric tilt boundary", "r²SCAN": -0.4, "PBEsol": -0.32, "RPBE": -0.31}], "agreement": {"margin": 0.05, "all methods": {"on_each_member's_sign": {"agree": 10, "disagree": 0, "too_close_to_tell": 1}, "on_each_pair's_order": {"agree": 36, "disagree": 0, "too_close_to_tell": 19}}, "PBEsol against r²SCAN": {"on_each_member's_sign": {"agree": 10, "disagree": 0, "too_close_to_tell": 1}, "on_each_pair's_order": {"agree": 36, "disagree": 0, "too_close_to_tell": 19}, "mean_difference": 0.0555, "mean_absolute_difference_as_percent_of_the_mean_size": 16.6, "mean_absolute_difference_in_changes_between_members_as_percent_of_their_mean_size": 25.1}, "RPBE against r²SCAN": {"on_each_member's_sign": {"agree": 10, "disagree": 0, "too_close_to_tell": 1}, "on_each_pair's_order": {"agree": 37, "disagree": 0, "too_close_to_tell": 18}, "mean_difference": 0.0773, "mean_absolute_difference_as_percent_of_the_mean_size": 23.6, "mean_absolute_difference_in_changes_between_members_as_percent_of_their_mean_size": 22.4}}}]}